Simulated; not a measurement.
{"film": "amorphous In–Ga–Zn oxide (In:Ga:Zn = 2:1:3)", "defect": "an added H₂ molecule", "series": "H₂ molecules in amorphous In–Ga–Zn oxide (In:Ga:Zn = 2:1:3), from site to site", "method": "Plane-wave PAW DFT in our DFT code, at the one k-point (¼, ¼, ¼) and at the film's own fixed lattice. r²SCAN found the structures, with the middle of a smooth cutoff at 330 eV in the searches and then at 540 eV. HSE06, DD-PBE0 and HISS are single points at those structures, at 510 eV. DD-PBE0 has 1/ε∞ = 0.26 of exact exchange, by the film's calculated ε∞, and HISS is a double range-separated hybrid. An even number of electrons was relaxed without spin, and then tested for a lower magnetic state in r²SCAN, but in the hybrids only at saddles with a narrow gap. \"HSE06, relaxed\" is no single point, but has each structure converged again in HSE06. At each charge DFT relaxed starting structures about the site, and for a full shell that stayed there a learned potential proposed more. The lowest form at the site was taken, which needn't be the lowest in the cell. Where hops were searched, it then settled, step by step, into any lower minimum that it reaches with its electrons kept, either over less than 0.2 eV or, if that minimum is no hop away, by a way no higher than its lowest hop. Values are for the settled form unless they say otherwise. Only intact H₂ was searched, and a split pair may lie lower. Its turning is treated as a harmonic vibration, which is crude in a wide void. A hop moves an O or H by over 1.5 Å to another site, or changes what an H is bonded to. It keeps any trapped electrons at every minimum and saddle on its way, and in r²SCAN has a barrier back of at least 0.15 eV. Its barrier is r²SCAN's highest saddle over the start, with no zero-point energy or correction for images. Where it has several, those within 0.1 eV of that one were tested too, and some lower ones, as where its prefactor is large. Its rate adds the waiting time over any of them that lengthens the wait by a quarter or more in some method. An untested one may still be the slowest. A rate is along that one way, and counts no time in any minimum but the start. A hop's end may fall further. A single hop may be undone, so these aren't the activation energies of diffusion. Climbing-image nudged elastic bands (NEBs) ran towards the likeliest neighbouring minima. A saddle was sought at each hump, and any that converged was relaxed down both sides, until saddles, or NEBs with no hump, joined the two ends, or a few rounds had run. The lowest hops found are given, with each sort of end in turn. Rates are from harmonic transition-state theory with quantum modes and no thermal expansion, times Skodje and Truhlar's tunnelling factor for a parabolic barrier. A prefactor is one saddle's rate divided by exp(−barrier/kT), so it includes the zero-point energy, which the barrier leaves out. Every method's rate has r²SCAN's prefactor, in which any other mode within 15 cm⁻¹ of zero counts as 15. The modes are the whole cell's, at the lower cutoff. Structures and charges are r²SCAN's. In, Ga and Zn count as bonded to O within 2.65, 2.35 and 2.5 Å, and to H within 2.45, 2.2 and 2.25. A bond to O is broken or made if it passes that by 0.15 Å on both sides. Coordinates are in Å from the O, the vacant site, the H or the middle of two H.", "film's_making": "The film is modelled by 7 cubic, periodic and stoichiometric cells of 162 atoms, with no surface and no hydrogen of their own. A learned potential cooled each from a melt, at 10 K/ps from 1,900 to 700 K, at no pressure. 3 more of this film's cells were dropped for beginning to crystallise. r²SCAN relaxed the cells to zero pressure, though a cube keeps a shear stress of about 1 GPa, and aged them: it put a vacancy (neutral, and +2) or a proton at each O, or a hydride beside each metal atom, relaxed, undid that and relaxed again, and kept any form that was over 0.04 eV lower with no O–O or metal–metal bond. A wider search can still find lower ones. A sputtered or ALD film isn't made so, and its structure may differ.", "known_errors": "At 34 sites r²SCAN's search was repeated with twice the effort and another seed. Of their 50 lowest barriers, 37 stayed within 0.05 eV. The rest moved by a median of 24%, and three several-fold, mostly as the defect began in another form. At the full cutoff and with opposite finite differences, 12 hops' r²SCAN prefactors moved by 0.08 of a decade (root mean square; 20%), but the harmonic approximation itself wasn't tested. Converged again in cells eight times as large, in r²SCAN at the lower cutoff, 61 barriers moved by 0.10 eV (root mean square; 12% of their mean), and most where the defect rearranges the film widely. Nine more had saddles whose filled level lay over r²SCAN's conduction edge or within 0.3 eV of it, and at least four of those ionised. Even with their electrons kept at the defect, the nine fell by 25% on average (17% in HSE06 at those structures), and two by over 75%. At the same structures, 31 r²SCAN barriers differed in VASP by 0.05 eV (root mean square; 6%). Against the RPA at the same structures, 36 barriers of defects with H were on average 12% lower in r²SCAN, and 7 to 8% in HSE06 and DD-PBE0, while HISS's scattered by 12%. For 24 of bare vacancies, the root mean square difference was 5% in HSE06 and DD-PBE0, 10% in r²SCAN and 14% in HISS.", "lab_check": "We found no measured barrier or rate that is known to be this defect's, so these values are unchecked. Models of films' anneals and transistors' drift that were built on like calculations have missed their tests against measurements.", "cell": {"atoms": "In24 Ga12 Zn36 O90", "side_Å": 12.63, "film's_density_g/cm³": 6.06}, "site": "cell 4, site 134, an O that was chosen beside its cell's widest void", "charges": [{"charge": "0", "start": {"hydrogen_is": "H₂", "hydrogen": [{"nearest_O_Å": 2.151, "other_H_Å": 0.754, "Bader_charge_e": 0.06}, {"nearest_O_Å": 2.611, "other_H_Å": 0.754, "Bader_charge_e": -0.07}]}, "search": "33 relaxations at neighbouring places, 22 NEBs and 25 saddles", "hops": [{"hop": "from H₂ to one H on metal and a hydroxyl", "saddles_on_the_way": 2, "H_moves_Å": [1.21, 0.53], "film's_change": {"furthest_move": "O by 0.90 Å", "move_over_0.5_Å": "1 O and 1 Zn", "bonds_broken": "1 Zn–O", "bonds_made": "1 Zn–O"}, "saddle": {"its_unstable_mode_moves_most": "H", "hydrogen": [{"nearest_O_Å": 1.354, "next_O_Å": 2.63, "between_those_O_Å": 3.36, "nearest_O's_metals": "Zn at 1.90 Å (4 O), Zn at 1.91 Å (4 O), Zn at 1.95 Å (4 O)", "other_H_Å": 0.917, "Bader_charge_e": 0.35}, {"nearest_O_Å": 2.257, "its_metals": "Zn at 1.87 Å (4 O)", "other_H_Å": 0.917, "Bader_charge_e": -0.37}], "atoms_within_3.5_Å_of_the_moving_H_xyz": "H 0.00 0.00 0.00; H 0.23 0.18 0.87; O -0.61 -0.16 -1.20; Zn -1.45 1.51 -0.81; Zn -1.32 -0.20 1.83; Zn -1.48 -1.81 -0.82; O 2.01 -1.68 0.26; O -2.34 1.27 0.91; Zn 0.27 0.32 -2.87; Zn 1.63 -1.46 2.09; O -0.43 3.04 0.01; O -2.15 -1.94 1.03; O 1.49 1.61 -2.22; O -0.04 -1.34 2.96; Zn 1.37 2.96 0.56; O -0.35 -3.40 -0.56; O 2.92 1.77 0.69", "imaginary_wavenumber_cm⁻¹": 643}, "end": {"hydrogen_is": "one H on metal and a hydroxyl", "hydrogen": [{"nearest_O_Å": 0.98, "next_O_Å": 2.29, "between_those_O_Å": 3.14, "nearest_O's_metals": "Zn at 1.97 Å (4 O), Zn at 1.98 Å (4 O), Zn at 2.03 Å (4 O)", "other_H_Å": 1.809, "Bader_charge_e": 0.61}, {"nearest_O_Å": 2.501, "its_metals": "Zn at 1.64 Å (4 O)", "other_H_Å": 1.809, "Bader_charge_e": -0.45}]}, "end_over_the_start_eV": {"r²SCAN": -0.01, "HSE06": -0.09, "DD-PBE0": -0.09, "HISS": -0.04, "HSE06, relaxed": -0.1}, "barrier_eV": {"r²SCAN": 0.34, "HSE06": 0.34, "DD-PBE0": 0.35, "HISS": 0.4, "HSE06, relaxed": 0.34}, "barrier's_range_across_methods": {"eV": 0.06, "percent_of_their_mean": 18}, "zero-point_change_eV": -0.03, "rates": {"100 °C": {"prefactor_THz": 73.0, "log10_of_the_rate_per_second": {"r²SCAN": 9.2, "HSE06": 9.3, "DD-PBE0": 9.2, "HISS": 8.4, "HSE06, relaxed": 9.3}, "range_in_decades": 0.9, "H's_rate_over_D's": 2.3}, "250 °C": {"prefactor_THz": 43.0, "log10_of_the_rate_per_second": {"r²SCAN": 10.3, "HSE06": 10.4, "DD-PBE0": 10.3, "HISS": 9.8, "HSE06, relaxed": 10.4}, "range_in_decades": 0.6, "H's_rate_over_D's": 2.1}, "400 °C": {"prefactor_THz": 31.0, "log10_of_the_rate_per_second": {"r²SCAN": 10.9, "HSE06": 10.9, "DD-PBE0": 10.9, "HISS": 10.5, "HSE06, relaxed": 11.0}, "range_in_decades": 0.5, "H's_rate_over_D's": 1.9}}}, {"hop": "from H₂ to one H on metal and a hydroxyl", "saddles_on_the_way": 1, "H_moves_Å": [2.18, 0.77], "film's_change": {"furthest_move": "O by 0.38 Å"}, "saddle": {"its_unstable_mode_moves_most": "H", "hydrogen": [{"nearest_O_Å": 1.272, "next_O_Å": 2.69, "between_those_O_Å": 3.28, "nearest_O's_metals": "Zn at 1.94 Å (4 O), Zn at 2.05 Å (4 O), In at 2.22 Å (6 O)", "other_H_Å": 0.98, "Bader_charge_e": 0.37}, {"nearest_O_Å": 2.245, "its_metals": "Zn at 1.96 Å (4 O)", "other_H_Å": 0.98, "Bader_charge_e": -0.4}], "atoms_within_3.5_Å_of_the_moving_H_xyz": "H 0.00 0.00 0.00; H -0.43 -0.30 0.82; O 0.37 0.41 -1.15; Zn -2.21 0.35 0.31; Zn -0.87 -0.81 -2.01; Zn 0.39 1.88 1.66; O -1.41 2.03 1.08; O 1.96 0.67 1.74; O -2.35 -1.26 -0.81; Zn 0.47 2.45 -1.29; In 2.49 -1.34 1.01; O 0.88 -2.71 1.26; O 2.60 -1.53 -1.06; In 2.29 0.15 -2.23; O 1.09 3.28 0.34", "imaginary_wavenumber_cm⁻¹": 936}, "end": {"hydrogen_is": "one H on metal and a hydroxyl", "hydrogen": [{"nearest_O_Å": 0.968, "next_O_Å": 2.36, "between_those_O_Å": 3.17, "nearest_O's_metals": "Zn at 1.98 Å (4 O), Zn at 2.16 Å (4 O), In at 2.31 Å (6 O)", "other_H_Å": 2.676, "Bader_charge_e": 0.57}, {"nearest_O_Å": 2.63, "its_metals": "Zn at 1.65 Å (4 O), Zn at 1.99 Å (4 O)", "other_H_Å": 2.676, "Bader_charge_e": -0.44}]}, "end_over_the_start_eV": {"r²SCAN": -0.26, "HSE06": -0.3, "DD-PBE0": -0.3, "HISS": -0.26, "HSE06, relaxed": -0.3}, "barrier_eV": {"r²SCAN": 0.42, "HSE06": 0.42, "DD-PBE0": 0.43, "HISS": 0.53, "HSE06, relaxed": 0.43}, "barrier's_range_across_methods": {"eV": 0.11, "percent_of_their_mean": 24}, "zero-point_change_eV": -0.05, "rates": {"100 °C": {"prefactor_THz": 18.0, "log10_of_the_rate_per_second": {"r²SCAN": 7.6, "HSE06": 7.5, "DD-PBE0": 7.4, "HISS": 6.2, "HSE06, relaxed": 7.5}, "range_in_decades": 1.4, "H's_rate_over_D's": 3.4}, "250 °C": {"prefactor_THz": 6.9, "log10_of_the_rate_per_second": {"r²SCAN": 8.8, "HSE06": 8.7, "DD-PBE0": 8.7, "HISS": 7.8, "HSE06, relaxed": 8.7}, "range_in_decades": 1.0, "H's_rate_over_D's": 2.7}, "400 °C": {"prefactor_THz": 4.1, "log10_of_the_rate_per_second": {"r²SCAN": 9.5, "HSE06": 9.4, "DD-PBE0": 9.4, "HISS": 8.7, "HSE06, relaxed": 9.4}, "range_in_decades": 0.8, "H's_rate_over_D's": 2.3}}}, {"hop": "H₂ moves to another place", "saddles_on_the_way": 2, "H_moves_Å": [4.86, 4.87], "film's_change": {"furthest_move": "Zn by 0.98 Å", "move_over_0.5_Å": "1 Zn", "bonds_broken": "1 Zn–O", "bonds_made": "1 Zn–O"}, "saddle": {"its_unstable_mode_moves_most": "H", "hydrogen": [{"nearest_O_Å": 2.185, "its_metals": "Zn at 2.05 Å (4 O), In at 2.20 Å (6 O)", "other_H_Å": 0.745, "Bader_charge_e": -0.09}, {"nearest_O_Å": 1.998, "its_metals": "Zn at 2.22 Å (4 O), In at 2.43 Å (6 O)", "other_H_Å": 0.745, "Bader_charge_e": 0.08}], "atoms_within_3.5_Å_of_the_moving_H_xyz": "H 0.00 0.00 0.00; H -0.17 -0.72 0.10; O 1.57 -0.04 1.24; Zn 0.32 -1.24 -1.82; O -1.50 -0.64 -1.69; In -2.34 -0.53 0.39; O -1.48 0.98 1.74; O 1.06 0.80 -2.17; In 0.05 -0.29 2.72; O 1.85 -1.87 -0.79; O -1.25 -1.90 1.70; In 2.30 1.82 0.98; Ga 2.29 -1.86 1.10; Zn 2.72 -0.08 -1.61; Zn -2.17 1.11 -2.21; O 0.56 2.95 1.77", "imaginary_wavenumber_cm⁻¹": 426}, "end": {"hydrogen_is": "H₂", "hydrogen": [{"nearest_O_Å": 2.264, "other_H_Å": 0.747, "Bader_charge_e": 0.01}, {"nearest_O_Å": 2.213, "other_H_Å": 0.747, "Bader_charge_e": -0.03}]}, "end_over_the_start_eV": {"r²SCAN": 0.39, "HSE06": 0.42, "DD-PBE0": 0.42, "HISS": 0.43, "HSE06, relaxed": 0.42}, "barrier_eV": {"r²SCAN": 1.49, "HSE06": 1.49, "DD-PBE0": 1.49, "HISS": 1.5, "HSE06, relaxed": 1.49}, "barrier's_range_across_methods": {"eV": 0.01, "percent_of_their_mean": 1}, "zero-point_change_eV": 0.05, "rates": {"100 °C": {"prefactor_THz": 0.32, "log10_of_the_rate_per_second": {"r²SCAN": -8.6, "HSE06": -8.6, "DD-PBE0": -8.7, "HISS": -8.7, "HSE06, relaxed": -8.6}, "range_in_decades": 0.1, "H's_rate_over_D's": 1.1}, "250 °C": {"prefactor_THz": 0.43, "log10_of_the_rate_per_second": {"r²SCAN": -2.7, "HSE06": -2.7, "DD-PBE0": -2.7, "HISS": -2.8, "HSE06, relaxed": -2.7}, "range_in_decades": 0.1, "H's_rate_over_D's": 1.2}, "400 °C": {"prefactor_THz": 0.5, "log10_of_the_rate_per_second": {"r²SCAN": 0.5, "HSE06": 0.5, "DD-PBE0": 0.5, "HISS": 0.5, "HSE06, relaxed": 0.5}, "range_in_decades": 0.1, "H's_rate_over_D's": 1.3}}}]}], "note_on_the_runs": "A run of rough relaxations has up to four, with the time of all and the steps of the longest.", "run_times": ["rough r²SCAN relaxations of a search, in our DFT code, 9 runs (164 atoms): 454 to 2,476 s each on 4 vCPUs (AMD EPYC, Intel Xeon).", "rough r²SCAN bands, with their saddles and descents, in our DFT code, 18 runs (164 atoms): 282 to 1,764 s each on 8 vCPUs (AMD EPYC, Intel Xeon).", "rough r²SCAN bands, with their saddles and descents, in our DFT code, 4 runs (164 atoms): 555 to 3,204 s each on 4 vCPUs (AMD EPYC, Intel Xeon).", "r²SCAN saddle search and single point, in our DFT code, 3 runs (164 atoms): 533 to 644 s each on 8 vCPUs (Intel Xeon).", "single points in HSE06, DD-PBE0, HISS, with the search for lower states, in our DFT code, 5 runs (164 atoms): 42 to 80 s each on one H100.", "HSE06 saddle search and single point, in our DFT code, 3 runs (164 atoms): 32 to 37 s each on one H100.", "r²SCAN relaxation and single point, in our DFT code, 3 runs (164 atoms): 146 to 470 s each on 8 vCPUs (AMD EPYC, Intel Xeon).", "HSE06 relaxation and single point, in our DFT code, 3 runs (164 atoms): 25 to 46 s each on one H100.", "the whole cell's rough r²SCAN force constants, by finite differences, in our DFT code, 2 runs (164 atoms): 10,449 to 12,253 s each on 4 vCPUs (AMD EPYC).", "single points in HSE06, DD-PBE0, HISS, with the search for lower states, in our DFT code (164 atoms): 701 s on 16 vCPUs (AMD EPYC).", "the whole cell's rough r²SCAN force constants, by finite differences, in our DFT code, 3 runs (164 atoms): 189 to 198 s each on one H100.", "single points in r²SCAN, HSE06, DD-PBE0, HISS, with the search for lower states, in our DFT code, 2 runs (164 atoms): 39 to 47 s each on one H100."]}